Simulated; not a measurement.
{"subject": "Diffusion of Si along the Σ5 (310)[001] symmetric tilt boundary of Mo (bcc)", "series": ["Solutes and the host's own atoms diffusing along the Σ5 (310)[001] symmetric tilt boundary of Mo (bcc), in which the moving element changes", "Diffusion of Si along grain boundaries of Mo (bcc), in which the boundary changes", "Diffusion of Si along the Σ5 (310)[001] symmetric tilt boundary of metals, in which the host changes"], "method": "Plane-wave PAW r²SCAN, at a cutoff of 450 eV, with no spin–orbit coupling, zero-point energy, tunnelling or entropy. The periodic cell has 130 sites and one defect, 9.3 Å from its images. Its size is fixed, as are the atoms at its second boundary, 13.2 Å away. The perfect crystal's cell has 128 sites, and meshes that are about as dense. A learned potential proposed the defect's forms and the hops between them, some of several atoms at once, within about 4.5 Å of the boundary. An optimiser of ours then relaxed on r²SCAN's forces the forms that might be lowest, and the forms and saddles of the lowest routes, aiming at 0.03 eV/Å, on 5 k-points and with a Gaussian smearing of 0.25 eV. Those runs had no spin. Hops in which atoms pass from site to site in a ring round the cell were left out. Each relaxed hop was traced from end to end, in steps that move no atom by more than about 1 Å, so a short one may have no points but its ends and its top. No frequencies were calculated. Each energy is a single point on 26 k-points, with a search for lower electronic states, extrapolated from a smearing of 0.15 eV. There the program solves a few k-points and interpolates to the rest, and the search's trials take a coarser mesh. The other methods are such single points on r²SCAN's deciding structures, on 26 k-points, scaled to their own volume of Mo: PBEsol (300 eV, lengths × 0.9932) and RPBE (300 eV, lengths × 1.008). Lengths, charges and moments are r²SCAN's. A route is a chain of hops that carries Si on without end, at least partly along the named direction, and its migration barrier is its highest point over that defect's lowest form. A guest and its vacancy or extra atom travel together, within about half the cell's width, so routes on which they part are left out. Each activation energy counts from the lowest state in its own cell, so where the boundary binds the mover it can have a higher one than the crystal and still carry more. An activation energy adds the cost of forming that defect from the lowest state of Si in the same cell, with the host's atoms taken from or given to the perfect crystal.", "known_errors": "In random cases without a gap, a second search, twice as hard and on another potential, changed the easiest direction's value by 0.03 eV on average (2% of the mean value), and by over 0.1 eV in 4 of 32, and the other direction's by 0.02 eV on average (1% of the mean value), and by over 0.1 eV in 3 of 32. In tests, mostly of metals' grain boundaries, a new search in a cell of about twice the area changed the easiest direction's value by 0.15 eV on average (8% of the mean value), and by over 0.1 eV in 7 of 12, and the other direction's by 0.13 eV on average (6% of the mean value), and by over 0.1 eV in 3 of 11. One ordered boundary or interface at 0 K isn't a real one, which is more disordered and has many routes.", "lab_check": "This sort missed its lab check, of activation energies in metals. Differences between guests in one metal were off by 0.41 eV, or 148% of their measured size. Differences between metals' self-diffusion were off by 0.50 eV, or 54% of their measured size. Most guests' measurements are of the triple product, which includes segregation, and were compared with the route's top over the guest in the perfect crystal. The median of three of our higher-energy boundaries stood for a polycrystal. Each was taken in its easiest direction, though a real polycrystal needs the harder ones too.", "clean_boundary": {"method": "r²SCAN", "crystal": "bcc", "sigma": 5, "disorientation_deg": 36.87, "energy_J_m2": 1.835, "excess_volume_A": 0.24, "work_of_separation_J_m2": 4.91, "roomiest_hole_radius_A": 2.19, "roomiest_hole_radius_in_the_bulk_A": 1.76, "repeat_in_coincidence_cells": 1, "found_by": "A search of 1,734 trials on interatomic potentials, ranked by the learned PET-MAD, varied the grains' slide, the boundary's number of atoms and its repeat, at the crystal's composition. r²SCAN relaxed the lowest candidates, and this is the lowest of those that ended soundly, or the simplest that ties with it."}, "doubts": ["Some of these results are doubtful; see the notes after them."], "in_the_perfect_crystal": [{"defect": "Si on a site", "searched": {"PET-MAD": {"starts": 5, "forms": 1}, "r²SCAN": {"forms": 1}}, "forms": [{"form": "A", "Si": {"neighbours_A": {"Mo": [2.73, 2.74, 2.74, 2.74, 2.74, 2.74, 2.74, 2.74, 3.11, 3.11, 3.11, 3.11, 3.11, 3.11]}, "next_atom_beyond_those_A": 4.46, "Voronoi_volume_A3": 15.6, "from_the_nearest_Mo_site_A": 0.0, "Bader_charge_e": -0.56}, "over_the_lowest_form_eV": {"r²SCAN": 0.0}}], "lowest_form_over_the_lowest_state_of_Si_here_eV": {"r²SCAN": 0.0, "PBEsol": 0.0, "RPBE": 0.0}}, {"defect": "Si in place of Mo, with one Mo vacancy", "searched": {"PET-MAD": {"starts": 25, "forms": 6, "paths": 15}, "r²SCAN": {"forms": 2, "paths": 2}}, "forms": [{"form": "A", "Si": {"neighbours_A": {"Mo": [2.7, 2.7, 2.7, 2.76, 2.76, 2.76, 2.83, 3.02, 3.02, 3.02, 3.18, 3.18, 3.18]}, "next_atom_beyond_those_A": 4.35, "Voronoi_volume_A3": 17.2, "from_the_nearest_Mo_site_A": 0.11, "Bader_charge_e": -0.55}, "emptiest_Mo_site_before_it_was_emptied": {"neighbours_A": {"Mo": [2.73, 2.73, 2.73, 2.73, 2.73, 2.73, 2.73, 2.73, 3.15, 3.15, 3.15, 3.15, 3.15, 3.15]}, "next_atom_beyond_those_A": 4.46, "Voronoi_volume_A3": 15.6}, "nearest_atom_to_that_site_now_A": 2.62, "Si_to_that_A": 2.62, "over_the_lowest_form_eV": {"r²SCAN": 0.0}}, {"form": "B", "Si": {"neighbours_A": {"Mo": [2.72, 2.72, 2.72, 2.72, 2.74, 2.74, 2.74, 2.74, 3.1, 3.1, 3.1, 3.1, 3.13]}, "next_atom_beyond_those_A": 4.42, "Voronoi_volume_A3": 15.8, "from_the_nearest_Mo_site_A": 0.01, "Bader_charge_e": -0.62}, "emptiest_Mo_site_before_it_was_emptied": {"neighbours_A": {"Mo": [2.73, 2.73, 2.73, 2.73, 2.73, 2.73, 2.73, 2.73, 3.15, 3.15, 3.15, 3.15, 3.15, 3.15]}, "next_atom_beyond_those_A": 4.46, "Voronoi_volume_A3": 15.6}, "nearest_atom_to_that_site_now_A": 2.71, "Si_to_that_A": 3.14, "over_the_lowest_form_eV": {"r²SCAN": 0.19}}], "lowest_form_over_the_lowest_state_of_Si_here_eV": {"r²SCAN": 2.87, "PBEsol": 2.83, "RPBE": 2.6}, "main_hops": [{"hop": 1, "between_forms": ["A", "A"], "atoms_that_move_A": [["Si", 2.51]], "Si_at_the_top": {"neighbours_A": {"Mo": [2.61, 2.61, 2.61, 2.61, 2.61, 2.61]}, "next_atom_beyond_those_A": 3.41, "Voronoi_volume_A3": 18.9, "Bader_charge_e": -0.37}, "top_over_its_two_ends_eV": {"r²SCAN": [0.58, 0.58]}, "top_over_the_lowest_form_eV": {"r²SCAN": 0.58}}, {"hop": 2, "between_forms": ["A", "B"], "atoms_that_move_A": [["Mo", 2.66]], "Mo_at_the_top": {"neighbours_A": {"Mo": [2.62, 2.62, 2.69, 2.72, 2.72], "Si": [2.66]}, "next_atom_beyond_those_A": 3.2, "Voronoi_volume_A3": 19.2, "Bader_charge_e": 0.17}, "top_over_its_two_ends_eV": {"r²SCAN": [1.37, 1.17]}, "top_over_the_lowest_form_eV": {"r²SCAN": 1.37}}], "lowest_route_in_any_direction": {"hops_in_a_repeat": 5, "repeat_A": 2.74, "highest_hop": 2, "migration_barrier_eV": {"r²SCAN": 1.37, "PBEsol": 1.24, "RPBE": 1.19}}}, {"defect": "Si as an interstitial, or on a site beside an interstitial Mo atom", "not_calculated": "The learned potential put this defect's forms, and any routes that it found, over 1 eV above another's."}], "at_the_boundary": [{"defect": "Si on a site", "searched": {"PET-MAD": {"starts": 21, "forms": 5}, "r²SCAN": {"forms": 3}}, "forms": [{"form": "A", "Si": {"height_A": 1.32, "neighbours_A": {"Mo": [2.52, 2.58, 2.59, 2.61, 2.68, 2.71, 2.94, 2.97, 2.98, 2.99]}, "next_atom_beyond_those_A": 3.31, "Voronoi_volume_A3": 15.7, "from_the_nearest_Mo_site_A": 0.23, "Bader_charge_e": -0.56}, "over_the_lowest_form_eV": {"r²SCAN": 0.0}}], "lowest_form_over_the_lowest_state_of_Si_here_eV": {"r²SCAN": 0.0, "PBEsol": 0.0, "RPBE": 0.0}}, {"defect": "Si in place of Mo, with one Mo vacancy", "not_calculated": "The learned potential put this defect's forms, and any routes that it found, over 1 eV above another's."}, {"defect": "Si as an interstitial, or on a site beside an interstitial Mo atom", "searched": {"PET-MAD": {"starts": 155, "forms": 38, "paths": 132}, "r²SCAN": {"forms": 2, "paths": 2, "further_tops_looked_at": 2}}, "forms": [{"form": "A", "Si": {"height_A": 0.0, "neighbours_A": {"Mo": [2.36, 2.36, 2.47, 2.47, 2.48, 2.49, 2.51, 2.51, 3.0]}, "next_atom_beyond_those_A": 3.76, "Voronoi_volume_A3": 12.2, "from_the_nearest_Mo_site_A": 1.99, "Bader_charge_e": -0.64}, "over_the_lowest_form_eV": {"r²SCAN": 0.0}}, {"form": "B", "Si": {"height_A": 0.68, "neighbours_A": {"Mo": [2.34, 2.38, 2.5, 2.52, 2.56, 2.63, 2.68, 2.68, 3.04, 3.06]}, "next_atom_beyond_those_A": 3.82, "Voronoi_volume_A3": 13.6, "from_the_nearest_Mo_site_A": 1.14, "Bader_charge_e": -0.52}, "Mo_atom_farthest_off_a_site": {"height_A": 0.42, "neighbours_A": {"Si": [2.34], "Mo": [2.38, 2.55, 2.65, 2.77, 2.77, 2.8]}, "next_atom_beyond_those_A": 3.0, "Voronoi_volume_A3": 15.0, "from_the_nearest_Mo_site_A": 1.24}, "Si_to_that_A": 2.34, "host_atoms_well_off_their_sites": 1, "over_the_lowest_form_eV": {"r²SCAN": 0.73}}], "lowest_form_over_the_lowest_state_of_Si_here_eV": {"r²SCAN": 0.49, "PBEsol": 0.5, "RPBE": 0.41}, "main_hops": [{"hop": 1, "between_forms": ["A", "B"], "atoms_that_move_A": [["Si", 3.11], ["Mo", 1.3]], "Si_at_the_top": {"height_A": 0.89, "neighbours_A": {"Mo": [2.39, 2.4, 2.43, 2.43, 2.47]}, "next_atom_beyond_those_A": 2.74, "Voronoi_volume_A3": 14.7, "Bader_charge_e": -0.43}, "top_over_its_two_ends_eV": {"r²SCAN": [1.82, 1.09]}, "top_over_the_lowest_form_eV": {"r²SCAN": 1.82}}], "lowest_route_along_[001]": {"hops_in_a_repeat": 2, "repeat_A": {"[001]": 1.58, "[1-30]": 4.98}, "highest_hop": 1, "migration_barrier_eV": {"r²SCAN": 1.82, "PBEsol": 1.55, "RPBE": 1.58}}, "lowest_route_along_[1-30]": {"hops_in_a_repeat": 2, "repeat_A": {"[001]": 1.58, "[1-30]": 4.98}, "highest_hop": 1, "migration_barrier_eV": {"r²SCAN": 1.82, "PBEsol": 1.55, "RPBE": 1.58}}}], "result": {"in the perfect crystal": {"carried_in_r²SCAN_by": "Si in place of Mo, with one Mo vacancy", "activation_energy_eV": {"r²SCAN": 4.24, "PBEsol": 4.07, "RPBE": 3.79}}, "along [001]": {"carried_in_r²SCAN_by": "Si as an interstitial, or on a site beside an interstitial Mo atom", "activation_energy_eV": {"r²SCAN": 2.3, "PBEsol": 2.06, "RPBE": 1.99}}, "along [1-30]": {"carried_in_r²SCAN_by": "Si as an interstitial, or on a site beside an interstitial Mo atom", "activation_energy_eV": {"r²SCAN": 2.3, "PBEsol": 2.06, "RPBE": 1.99}}, "segregation_energy_eV_negative_if_bound": {"r²SCAN": -0.58, "PBEsol": -0.48, "RPBE": -0.53}, "easiest_top_over_the_lowest_state_in_the_perfect_crystal_eV": {"r²SCAN": 1.73, "PBEsol": 1.58, "RPBE": 1.47}, "easiest_direction_less_the_perfect_crystal_eV": {"r²SCAN": -1.94, "PBEsol": -2.01, "RPBE": -1.79}, "agreement": "The methods agree on the sign. In r²SCAN, PBEsol and RPBE the activation energy is lower along the boundary. They span 0.22 eV, or 11% of the largest.", "with_the_segregation_energy_counted": {"about": "That difference plus the segregation energy is the change in the activation energy of the flux of Si, while it's dilute and in equilibrium with the perfect crystal. A strongly bound one soon fills its sites, and then gains less.", "easiest_direction_less_the_perfect_crystal_eV": {"r²SCAN": -2.51, "PBEsol": -2.49, "RPBE": -2.32}, "agreement": "The methods agree on the sign. In r²SCAN, PBEsol and RPBE that flux has a lower activation energy along the boundary. They span 0.19 eV, or 8% of the largest."}, "log10_rates": {"about": "The common logarithm of (kT/h) exp(−E/kT), per second, with that activation energy as E. The prefactor is assumed, and entropies and correlation are left out, so it may be off by a few powers of ten.", "at_100_C": {"easiest direction": {"r²SCAN": -18.2, "PBEsol": -14.9, "RPBE": -14.0, "spread": 4.2}, "perfect crystal": {"r²SCAN": -44.4, "PBEsol": -42.1, "RPBE": -38.3, "spread": 6.1}}, "at_400_C": {"easiest direction": {"r²SCAN": -4.1, "PBEsol": -2.3, "RPBE": -1.8, "spread": 2.3}, "perfect crystal": {"r²SCAN": -18.6, "PBEsol": -17.3, "RPBE": -15.2, "spread": 3.4}}}}, "structures": {"of": "Si as an interstitial, or on a site beside an interstitial Mo atom, at the boundary, relaxed in r²SCAN", "cell_A": [[7.8769, 4.9818, 0.0], [-7.8769, 4.9818, 0.0], [0.0, 0.0, 26.3914]], "boundary_at_z_A": 13.2, "symbols": "Mo Mo Mo Mo Mo Mo Mo Mo Mo Mo Mo Mo Mo Mo Mo Mo Mo Mo Mo Mo Mo Mo Mo Mo Mo Mo Mo Mo Mo Mo Mo Mo Mo Mo Mo Mo Mo Mo Mo Mo Mo Mo Mo Mo Mo Mo Mo Mo Mo Mo Mo Mo Mo Mo Mo Mo Mo Mo Mo Mo Mo Mo Mo Mo Mo Mo Mo Mo Mo Mo Mo Mo Mo Mo Mo Mo Mo Mo Mo Mo Mo Mo Mo Mo Mo Mo Mo Mo Mo Mo Mo Mo Mo Mo Mo Mo Mo Mo Mo Mo Mo Mo Mo Mo Mo Mo Mo Mo Mo Mo Mo Mo Mo Mo Mo Mo Mo Mo Mo Mo Mo Mo Mo Mo Mo Mo Mo Mo Mo Mo Si", "lowest_form_A": [[-3.15, 9.43, 0.0], [-3.57, 6.48, 1.19], [-2.73, 6.48, 25.2], [0.0, 9.43, 0.0], [-0.42, 6.48, 1.19], [0.42, 6.48, 25.2], [1.58, 4.44, 0.0], [1.15, 1.5, 1.19], [2.0, 1.5, 25.2], [3.15, 9.43, 0.0], [2.73, 6.48, 1.19], [3.57, 6.48, 25.2], [6.3, 9.43, 0.0], [5.88, 6.48, 1.19], [6.72, 6.48, 25.2], [-1.88, 8.48, 2.1], [-1.89, 5.47, 3.1], [-3.45, 7.48, 4.1], [-1.87, 9.46, 5.08], [-1.86, 6.48, 6.06], [-3.43, 8.48, 7.07], [-3.41, 5.49, 8.06], [-1.84, 7.47, 9.04], [-0.27, 9.48, 10.02], [-3.39, 6.47, 11.08], [-1.89, 8.48, 11.96], [-1.62, 5.48, 13.24], [-1.45, 8.56, 14.63], [-2.92, 6.44, 15.37], [-2.93, 9.52, 16.41], [-1.32, 7.46, 17.4], [-2.88, 5.48, 18.34], [-2.87, 8.48, 19.34], [-1.29, 6.47, 20.34], [-1.28, 9.47, 21.32], [-2.85, 7.48, 22.3], [-4.41, 5.47, 23.3], [-1.27, 8.48, 24.3], [1.27, 8.48, 2.1], [1.26, 5.47, 3.09], [-0.3, 7.48, 4.09], [1.28, 9.47, 5.08], [1.29, 6.47, 6.06], [-0.28, 8.47, 7.06], [-0.27, 5.47, 8.04], [1.32, 7.46, 8.99], [2.93, 9.51, 9.99], [-0.24, 6.43, 10.93], [1.45, 8.56, 11.76], [1.63, 5.48, 13.15], [1.89, 8.48, 14.43], [0.24, 6.43, 15.47], [0.27, 9.49, 16.38], [1.85, 7.47, 17.36], [0.27, 5.48, 18.35], [0.28, 8.47, 19.33], [1.86, 6.48, 20.33], [1.87, 9.46, 21.32], [0.3, 7.48, 22.3], [-1.26, 5.47, 23.3], [1.88, 8.48, 24.3], [2.85, 3.5, 2.1], [2.83, 0.49, 3.1], [1.27, 2.5, 4.1], [2.86, 4.48, 5.08], [2.86, 1.5, 6.06], [1.29, 3.49, 7.07], [1.3, 0.51, 8.06], [2.88, 2.49, 9.04], [4.46, 4.49, 10.06], [1.3, 1.5, 11.07], [2.81, 3.46, 11.98], [3.17, 0.53, 13.19], [3.49, 3.47, 14.42], [1.83, 1.47, 15.32], [1.84, 4.48, 16.34], [3.41, 2.48, 17.35], [1.85, 0.5, 18.33], [1.85, 3.49, 19.32], [3.44, 1.5, 20.33], [3.45, 4.48, 21.32], [1.88, 2.5, 22.3], [0.32, 0.49, 23.3], [3.45, 3.5, 24.3], [4.42, 8.48, 2.1], [4.41, 5.47, 3.1], [2.85, 7.48, 4.09], [4.43, 9.46, 5.08], [4.44, 6.48, 6.06], [2.87, 8.48, 7.06], [2.88, 5.48, 8.06], [4.47, 7.46, 9.04], [6.03, 9.46, 10.05], [2.92, 6.44, 11.02], [4.39, 8.45, 11.97], [4.71, 5.52, 13.2], [5.07, 8.44, 14.42], [3.39, 6.47, 15.32], [3.42, 9.47, 16.34], [5.0, 7.47, 17.35], [3.41, 5.49, 18.34], [3.43, 8.48, 19.32], [5.01, 6.48, 20.33], [5.02, 9.46, 21.32], [3.45, 7.48, 22.3], [1.9, 5.47, 23.3], [5.03, 8.48, 24.29], [7.57, 8.48, 2.1], [7.56, 5.47, 3.1], [6.0, 7.48, 4.1], [7.58, 9.46, 5.07], [7.59, 6.47, 6.07], [6.02, 8.47, 7.07], [6.03, 5.48, 8.07], [7.61, 7.47, 9.05], [9.19, 9.46, 10.05], [6.05, 6.46, 11.08], [7.52, 8.46, 11.98], [7.88, 5.38, 13.2], [8.24, 8.45, 14.41], [6.58, 6.49, 15.32], [6.56, 9.46, 16.34], [8.15, 7.47, 17.34], [6.58, 5.5, 18.33], [6.58, 8.47, 19.32], [8.16, 6.48, 20.32], [8.17, 9.46, 21.32], [6.6, 7.48, 22.3], [5.04, 5.47, 23.3], [8.18, 8.48, 24.3], [0.0, 7.36, 13.2]], "top_of_the_easiest_route_A": [[-3.15, 9.43, 0.0], [-3.57, 6.48, 1.19], [-2.73, 6.48, 25.2], [0.0, 9.43, 0.0], [-0.42, 6.48, 1.19], [0.42, 6.48, 25.2], [1.58, 4.44, 0.0], [1.15, 1.5, 1.19], [2.0, 1.5, 25.2], [3.15, 9.43, 0.0], [2.73, 6.48, 1.19], [3.57, 6.48, 25.2], [6.3, 9.43, 0.0], [5.88, 6.48, 1.19], [6.72, 6.48, 25.2], [-1.88, 8.51, 2.1], [-1.9, 5.52, 3.1], [-3.46, 7.55, 4.09], [-1.88, 9.55, 5.08], [-1.87, 6.57, 6.06], [-3.44, 8.59, 7.06], [-3.43, 5.63, 8.05], [-1.86, 7.62, 9.03], [-0.28, 9.65, 10.0], [-3.4, 6.67, 11.05], [-1.79, 8.62, 11.95], [-1.58, 5.7, 13.16], [-1.87, 8.44, 14.43], [-2.98, 6.24, 15.34], [-2.93, 9.31, 16.52], [-1.33, 7.31, 17.34], [-2.86, 5.34, 18.31], [-2.86, 8.34, 19.37], [-1.28, 6.38, 20.31], [-1.27, 9.38, 21.33], [-2.84, 7.41, 22.3], [-4.4, 5.42, 23.3], [-1.26, 8.45, 24.3], [1.27, 8.51, 2.1], [1.25, 5.52, 3.1], [-0.31, 7.55, 4.09], [1.27, 9.55, 5.07], [1.28, 6.57, 6.06], [-0.29, 8.59, 7.06], [-0.28, 5.62, 8.06], [1.3, 7.61, 9.01], [2.89, 9.65, 10.01], [-0.23, 6.65, 11.04], [1.32, 8.7, 11.81], [1.5, 5.65, 13.14], [2.7, 8.01, 13.99], [0.2, 6.42, 15.3], [0.26, 9.27, 16.47], [1.87, 7.34, 17.31], [0.28, 5.36, 18.31], [0.3, 8.35, 19.35], [1.87, 6.38, 20.31], [1.88, 9.38, 21.32], [0.31, 7.42, 22.3], [-1.25, 5.42, 23.3], [1.89, 8.45, 24.3], [2.85, 3.52, 2.1], [2.83, 0.54, 3.1], [1.27, 2.56, 4.09], [2.85, 4.56, 5.08], [2.86, 1.59, 6.06], [1.28, 3.61, 7.06], [1.29, 0.64, 8.04], [2.87, 2.64, 9.04], [4.45, 4.66, 10.04], [1.29, 1.7, 11.02], [2.82, 3.65, 11.97], [3.05, 0.82, 13.08], [3.37, 3.41, 14.43], [1.8, 1.2, 15.35], [1.82, 4.35, 16.36], [3.4, 2.31, 17.34], [1.88, 0.36, 18.35], [1.86, 3.38, 19.32], [3.45, 1.39, 20.32], [3.45, 4.4, 21.32], [1.88, 2.44, 22.29], [0.33, 0.45, 23.3], [3.46, 3.47, 24.3], [4.42, 8.51, 2.1], [4.4, 5.52, 3.1], [2.84, 7.55, 4.09], [4.43, 9.55, 5.07], [4.43, 6.58, 6.06], [2.86, 8.59, 7.06], [2.87, 5.62, 8.06], [4.44, 7.62, 9.03], [6.03, 9.66, 10.02], [2.89, 6.64, 11.06], [4.43, 8.71, 11.94], [4.57, 5.71, 13.08], [5.47, 8.18, 14.2], [3.51, 6.22, 15.45], [3.48, 9.26, 16.3], [5.06, 7.34, 17.34], [3.42, 5.35, 18.38], [3.45, 8.36, 19.31], [5.02, 6.39, 20.33], [5.03, 9.39, 21.31], [3.46, 7.42, 22.29], [1.9, 5.43, 23.3], [5.04, 8.46, 24.29], [7.58, 8.51, 2.1], [7.56, 5.52, 3.09], [5.99, 7.54, 4.09], [7.58, 9.55, 5.08], [7.58, 6.57, 6.06], [6.01, 8.59, 7.06], [6.01, 5.62, 8.05], [7.59, 7.62, 9.02], [9.19, 9.65, 10.02], [5.99, 6.68, 11.02], [7.55, 8.69, 11.93], [7.56, 5.94, 12.97], [8.38, 8.27, 14.3], [6.59, 6.21, 15.41], [6.63, 9.34, 16.28], [8.17, 7.33, 17.32], [6.6, 5.36, 18.39], [6.6, 8.37, 19.31], [8.18, 6.38, 20.32], [8.18, 9.39, 21.31], [6.61, 7.42, 22.29], [5.05, 5.43, 23.3], [8.19, 8.46, 24.29], [0.46, 8.86, 14.08]]}, "notes_on_the_results": {"doubts": ["For Si as an interstitial, or on a site beside an interstitial Mo atom, at the boundary: at its highest point in either direction the two sides have sheared by 0.4 Å, which one defect couldn't do to a wide boundary, so that barrier may depend on the cell's width."]}, "run_times": ["search for forms and paths on the learned potential PET-MAD, 12 runs (127 to 131 atoms): 2 to 3,195 s each on 8 vCPUs (AMD EPYC, Intel Xeon).", "search for forms and paths on the learned potential PET-MAD, 2 runs (129 to 131 atoms): 1,609 to 1,659 s each on 16 vCPUs (AMD EPYC).", "r²SCAN relaxations of forms, paths and saddles in the DFT code, 11 runs (127 to 131 atoms): 366 to 2,697 s each on 8 vCPUs (AMD EPYC, Intel Xeon).", "r²SCAN single point, with a search for lower electronic states, in the DFT code, 9 runs (127 to 131 atoms): 33 to 51 s each on one H100.", "PBEsol stresses of the perfect crystal, for its lattice, in the DFT code (1 atoms): 5 s on 16 vCPUs (AMD EPYC).", "PBEsol single point, with a search for lower electronic states, in the DFT code, 6 runs (127 to 131 atoms): 20 to 27 s each on one H100.", "RPBE stresses of the perfect crystal, for its lattice, in the DFT code (1 atoms): 4 s on 16 vCPUs (AMD EPYC).", "RPBE single point, with a search for lower electronic states, in the DFT code, 6 runs (127 to 131 atoms): 15 to 37 s each on one H100.", "r²SCAN single point, with a search for lower electronic states, in the DFT code, 2 runs (128 to 130 atoms): 265 to 606 s each on 16 vCPUs (AMD EPYC).", "PBEsol single point, with a search for lower electronic states, in the DFT code, 2 runs (128 to 130 atoms): 143 to 260 s each on 16 vCPUs (AMD EPYC).", "RPBE single point, with a search for lower electronic states, in the DFT code, 2 runs (128 to 130 atoms): 108 to 254 s each on 16 vCPUs (AMD EPYC)."]}